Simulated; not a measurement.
{"formula": "KBa2TcO6", "space_group": "P2_1/c", "property": "effective masses", "method": {"name": "r²SCAN without spin–orbit coupling or phonons, as the bare bands' conductivity masses, averaged over each edge's carriers at 300 K", "program": "The DFT code and BoltzTraP2 26.3.1", "known_error": "We have no test on bands as narrow as its holes', whose masses depend strongly on the functional, and whose real carriers often hop as small polarons, while in our tests the electrons' masses of 12 semiconductors were 8% off HSE06's."}, "notes": ["A carrier's mass is the harmonic mean over directions.", "The distance to the next band is the least at one k-point, among the states within 0.1 eV of the edge.", "Coordinates of k are in the reciprocal axes of the conventional cell.", "The remaining notes are on the crystal's structure and ground state.", "The gap in r²SCAN is typically 20 to 30% too narrow, by our tests."], "structure": {"cell": {"a": 6.008, "b": 6.268, "c": 10.486, "beta": 124.96}, "sites": [["K", "2a", 0, 0, 0], ["Ba", "4e", 0.2361, 0.0505, 0.747], ["Tc", "2d", 0.5, 0, 0.5], ["O", "4e", 0.2078, 0.1652, 0.4636], ["O", "4e", 0.287, 0.748, 0.9467], ["O", "4e", 0.3757, 0.036, 0.2914]], "relaxed_in": "r²SCAN", "starting_structure": "a guess, made by putting other elements into another crystal's structure, and relaxing or resizing it with learned potentials"}, "values": {"electron_mass_mₑ": 1.5, "electron_masses_by_direction_mₑ": {"at 2° from the normal to the bc plane": 1.4, "along b": 1.4, "at 2° from c": 2.0}, "electron_density_of_states_mass_mₑ": 2.2, "effective_density_of_conduction_states_at_300_K_per_cm3": 7.9e+19, "conduction_bottom_at": "Γ", "distance_to_the_next_conduction_band_eV": 0.0, "hole_mass_mₑ": 7.1, "hole_masses_by_direction_mₑ": {"along b": 3.8, "at 10° from a": 9.3, "at 10° from the normal to the ab plane": 19}, "hole_density_of_states_mass_mₑ": 12, "effective_density_of_valence_states_at_300_K_per_cm3": 1.1e+21, "valence_top_at": "near k = (0.05, 0.46, 0.29)", "distance_to_the_next_valence_band_eV": 0.0}, "ground_state": {"method": "r²SCAN", "program": "dft", "energy_above_hull_meV_per_atom": 4, "magnetic_order": "none"}, "run_times": {"this_property": ["r²SCAN single point with band energies, 5 runs (20 atoms, 36 k-points): from 6 s (bands at 55 k-points) to 40 s (bands at 320 k-points) on 16 vCPUs, summing to 1.8 min.", "r²SCAN single point with band energies (20 atoms, 36 k-points, bands at 1 k-point): 12 s on 4 vCPUs (AMD EPYC).", "BoltzTraP2, band interpolation and Boltzmann transport (20 atoms, 12 bands, 551 irreducible k-points): 8 s on 4 vCPUs (AMD EPYC).", "Together these used 31 vCPU-minutes."]}}